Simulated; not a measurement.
{"film": "amorphous InGaZnO₄ of low density (5.24 g/cm³)", "defect": "one H in an oxygen vacancy", "series": "Single H atoms in oxygen vacancies in amorphous InGaZnO₄ of low density (5.24 g/cm³), from site to site", "method": "Plane-wave PAW DFT in our DFT code, at the one k-point (¼, ¼, ¼) and at the film's own fixed lattice. r²SCAN found the structures, with the middle of a smooth cutoff at 330 eV in the searches and then at 540 eV. HSE06, DD-PBE0 and HISS are single points at those structures, at 510 eV. DD-PBE0 has 1/ε∞ = 0.307 of exact exchange, by the film's calculated ε∞, and HISS is a double range-separated hybrid. An even number of electrons was relaxed without spin, and then tested for a lower magnetic state in r²SCAN, but in the hybrids only at saddles with a narrow gap. \"HSE06, relaxed\" is no single point, but has each structure converged again in HSE06. At each charge DFT relaxed starting structures about the site, and for a full shell that stayed there a learned potential proposed more. The lowest form at the site was taken, which needn't be the lowest in the cell. Where hops were searched, it then settled, step by step, into any lower minimum that it reaches with its electrons kept, either over less than 0.2 eV or, if that minimum is no hop away, by a way no higher than its lowest hop. Values are for the settled form unless they say otherwise. Only forms with the H on metal were searched, and a hydroxyl beside trapped electrons may lie lower. Further electrons count as the defect's if a metal within 4.2 Å of the H has a good share of them, so their trap may be a new bond beside it. Some starts at −1 moved metals or an O by 1 to 3 Å to make room for one, and how fast such a form arises is unknown. The learned potential followed up only the first round of those starts, and only where that gave a new or lower form. A hop moves an O or H by over 1.5 Å to another site, or changes what an H is bonded to. It keeps any trapped electrons at every minimum and saddle on its way, and in r²SCAN has a barrier back of at least 0.15 eV. Its barrier is r²SCAN's highest saddle over the start, with no zero-point energy or correction for images. Where it has several, those within 0.1 eV of that one were tested too, and some lower ones, as where its prefactor is large. Its rate adds the waiting time over any of them that lengthens the wait by a quarter or more in some method. An untested one may still be the slowest. A rate is along that one way, and counts no time in any minimum but the start. A hop's end may fall further. A single hop may be undone, so these aren't the activation energies of diffusion. Climbing-image nudged elastic bands (NEBs) ran towards the likeliest neighbouring minima. A saddle was sought at each hump, and any that converged was relaxed down both sides, until saddles, or NEBs with no hump, joined the two ends, or a few rounds had run. The lowest hops found are given, with each sort of end in turn. Rates are from harmonic transition-state theory with quantum modes and no thermal expansion, times Skodje and Truhlar's tunnelling factor for a parabolic barrier. A prefactor is one saddle's rate divided by exp(−barrier/kT), so it includes the zero-point energy, which the barrier leaves out. Every method's rate has r²SCAN's prefactor, in which any other mode within 15 cm⁻¹ of zero counts as 15. The modes are the whole cell's, at the lower cutoff. Structures and charges are r²SCAN's. In, Ga and Zn count as bonded to O within 2.65, 2.35 and 2.5 Å, and to H within 2.45, 2.2 and 2.25. A bond to O is broken or made if it passes that by 0.15 Å on both sides. Coordinates are in Å from the O, the vacant site, the H or the middle of two H.", "film's_making": "The film is modelled by 8 cubic, periodic and stoichiometric cells of 168 atoms, with no surface and no hydrogen of their own. A learned potential cooled each from a melt, at 10 K/ps from 1,900 to 700 K, in a swollen box that it then released, which left it less dense, with wider voids. r²SCAN relaxed the cells to zero pressure, though a cube keeps a shear stress of about 1 GPa, and aged them: it put a vacancy (neutral, and +2) or a proton at each O, or a hydride beside each metal atom, relaxed, undid that and relaxed again, and kept any form that was over 0.04 eV lower with no O–O or metal–metal bond. A wider search can still find lower ones. A sputtered or ALD film isn't made so, and its structure may differ.", "known_errors": "At 34 sites r²SCAN's search was repeated with twice the effort and another seed. Of their 50 lowest barriers, 37 stayed within 0.05 eV. The rest moved by a median of 24%, and three several-fold, mostly as the defect began in another form. At the full cutoff and with opposite finite differences, 12 hops' r²SCAN prefactors moved by 0.08 of a decade (root mean square; 20%), but the harmonic approximation itself wasn't tested. Converged again in cells eight times as large, in r²SCAN at the lower cutoff, 61 barriers moved by 0.10 eV (root mean square; 12% of their mean), and most where the defect rearranges the film widely. Nine more had saddles whose filled level lay over r²SCAN's conduction edge or within 0.3 eV of it, and at least four of those ionised. Even with their electrons kept at the defect, the nine fell by 25% on average (17% in HSE06 at those structures), and two by over 75%. At the same structures, 31 r²SCAN barriers differed in VASP by 0.05 eV (root mean square; 6%). Against the RPA at the same structures, 36 barriers of defects with H were on average 12% lower in r²SCAN, and 7 to 8% in HSE06 and DD-PBE0, while HISS's scattered by 12%. For 24 of bare vacancies, the root mean square difference was 5% in HSE06 and DD-PBE0, 10% in r²SCAN and 14% in HISS.", "lab_check": "We found no measured barrier or rate that is known to be this defect's, so these values are unchecked. Models of films' anneals and transistors' drift that were built on like calculations have missed their tests against measurements.", "cell": {"atoms": "In24 Ga24 Zn24 O96", "side_Å": 13.49, "film's_density_g/cm³": 5.24}, "site": "cell 6, site 94 (In2Ga), an O that was chosen at random, apart from its cell's others", "charges": [{"charge": "+1", "start": {"vacant_O_site_in_the_perfect_film": {"its_metals_(and_how_many_O_each_has)": "Ga at 1.87 Å (5 O), In at 2.11 Å (5 O), In at 2.15 Å (5 O)", "Bader_charge_e": -1.3, "electron's_potential_energy_over_the_mean_at_O_eV": -0.09}, "hydrogen_is": "H on metal", "hydrogen": [{"nearest_O_Å": 2.679, "its_metals": "In at 1.87 Å (4 O), In at 1.90 Å (4 O)", "Bader_charge_e": -0.46}]}, "search": "36 relaxations at neighbouring places, 27 NEBs and 35 saddles", "hops": [{"hop": "H moves among the metals", "saddles_on_the_way": 2, "H_moves_Å": [2.3], "film's_change": {"furthest_move": "O by 1.32 Å", "move_over_0.5_Å": "2 O, 1 Zn and 1 Ga", "bonds_broken": "1 Ga–O and 2 Zn–O", "bonds_made": "1 In–O and 1 Zn–O"}, "saddle": {"its_unstable_mode_moves_most": "H", "hydrogen": [{"nearest_O_Å": 2.405, "its_metals": "In at 1.94 Å (5 O), Ga at 2.18 Å (5 O), In at 2.27 Å (5 O)", "Bader_charge_e": -0.51}], "atoms_within_3.5_Å_of_the_moving_H_xyz": "H 0.00 0.00 0.00; In -1.00 -0.05 -1.66; Ga 0.68 1.16 1.72; In -1.34 -0.93 1.58; O 0.90 -0.82 2.07; O -1.25 1.20 1.79; O 1.13 0.66 -2.12; O -2.52 -0.23 -0.04; O -0.34 -1.96 -2.02; O 2.41 1.31 0.71; Ga 2.64 0.57 -0.96; In 1.89 -2.18 0.89; O 2.76 -1.25 -0.81; Zn -2.58 1.84 0.21; O -1.86 1.73 -2.18; In 1.59 -1.59 -2.53", "imaginary_wavenumber_cm⁻¹": 175}, "end": {"hydrogen_is": "H on metal", "hydrogen": [{"nearest_O_Å": 2.291, "its_metals": "Ga at 1.57 Å (4 O)", "Bader_charge_e": -0.42}]}, "end_over_the_start_eV": {"r²SCAN": 0.1, "HSE06": 0.09, "DD-PBE0": 0.09, "HISS": 0.09, "HSE06, relaxed": 0.1}, "barrier_eV": {"r²SCAN": 0.49, "HSE06": 0.44, "DD-PBE0": 0.44, "HISS": 0.49, "HSE06, relaxed": 0.44}, "barrier's_range_across_methods": {"eV": 0.05, "percent_of_their_mean": 11}, "zero-point_change_eV": -0.02, "rates": {"100 °C": {"prefactor_THz": 2.4, "log10_of_the_rate_per_second": {"r²SCAN": 5.8, "HSE06": 6.4, "DD-PBE0": 6.4, "HISS": 5.7, "HSE06, relaxed": 6.4}, "range_in_decades": 0.7, "H's_rate_over_D's": 1.3}, "250 °C": {"prefactor_THz": 2.1, "log10_of_the_rate_per_second": {"r²SCAN": 7.6, "HSE06": 8.1, "DD-PBE0": 8.1, "HISS": 7.6, "HSE06, relaxed": 8.1}, "range_in_decades": 0.5, "H's_rate_over_D's": 1.2}, "400 °C": {"prefactor_THz": 2.0, "log10_of_the_rate_per_second": {"r²SCAN": 8.6, "HSE06": 9.0, "DD-PBE0": 9.0, "HISS": 8.6, "HSE06, relaxed": 9.0}, "range_in_decades": 0.4, "H's_rate_over_D's": 1.2}}}, {"hop": "H moves among the metals", "saddles_on_the_way": 2, "H_moves_Å": [3.22], "film's_change": {"furthest_move": "O by 1.93 Å", "move_over_0.5_Å": "2 O", "bonds_broken": "2 In–O and 1 Zn–O", "bonds_made": "2 In–O"}, "saddle": {"its_unstable_mode_moves_most": "H", "hydrogen": [{"nearest_O_Å": 2.135, "its_metals": "In at 1.76 Å (4 O), In at 2.23 Å (5 O)", "Bader_charge_e": -0.37}], "atoms_within_3.5_Å_of_the_moving_H_xyz": "H 0.00 0.00 0.00; In 1.67 0.47 -0.28; O -2.00 -0.13 0.73; In -1.28 1.80 0.29; O 0.87 2.24 0.71; O 1.52 -0.97 -1.82; Ga -1.12 -0.44 2.41; O 0.72 0.01 3.09; O -0.53 -2.23 2.21; O -1.34 1.63 2.43; In -0.13 -1.28 -3.12; O -0.06 0.81 -3.31; In -3.20 -1.34 -0.39", "imaginary_wavenumber_cm⁻¹": 227}, "end": {"hydrogen_is": "H on metal", "hydrogen": [{"nearest_O_Å": 2.636, "its_metals": "Zn at 1.71 Å (4 O), In at 1.92 Å (4 O)", "Bader_charge_e": -0.45}]}, "end_over_the_start_eV": {"r²SCAN": -0.42, "HSE06": -0.38, "DD-PBE0": -0.41, "HISS": -0.44, "HSE06, relaxed": -0.41}, "barrier_eV": {"r²SCAN": 0.72, "HSE06": 0.72, "DD-PBE0": 0.72, "HISS": 0.79, "HSE06, relaxed": 0.72}, "barrier's_range_across_methods": {"eV": 0.06, "percent_of_their_mean": 9}, "zero-point_change_eV": -0.03, "rates": {"100 °C": {"prefactor_THz": 21.0, "log10_of_the_rate_per_second": {"r²SCAN": 3.5, "HSE06": 3.6, "DD-PBE0": 3.6, "HISS": 2.7, "HSE06, relaxed": 3.5}, "range_in_decades": 0.9, "H's_rate_over_D's": 1.3}, "250 °C": {"prefactor_THz": 20.0, "log10_of_the_rate_per_second": {"r²SCAN": 6.3, "HSE06": 6.3, "DD-PBE0": 6.3, "HISS": 5.7, "HSE06, relaxed": 6.3}, "range_in_decades": 0.6, "H's_rate_over_D's": 1.3}, "400 °C": {"prefactor_THz": 19.0, "log10_of_the_rate_per_second": {"r²SCAN": 7.9, "HSE06": 7.9, "DD-PBE0": 7.9, "HISS": 7.4, "HSE06, relaxed": 7.9}, "range_in_decades": 0.5, "H's_rate_over_D's": 1.3}}}, {"hop": "from H on metal to a hydroxyl", "saddles_on_the_way": 1, "H_moves_Å": [1.46], "film's_change": {"furthest_move": "In by 1.00 Å", "move_over_0.5_Å": "1 In", "bonds_broken": "1 In–O", "bonds_made": "2 In–O"}, "saddle": {"its_unstable_mode_moves_most": "H", "hydrogen": [{"nearest_O_Å": 1.457, "its_metals": "In at 2.09 Å (4 O), In at 2.12 Å (4 O)", "Bader_charge_e": -0.05}], "atoms_within_3.5_Å_of_the_moving_H_xyz": "H 0.00 0.00 0.00; O -0.11 -0.24 -1.43; In -1.24 0.57 1.58; In 1.61 -0.43 1.31; O 1.38 -2.06 -0.10; In -1.04 1.57 -1.89; In 2.05 -0.60 -1.80; O 2.73 0.55 -0.28; O -2.40 1.47 -0.05; In -0.21 -2.40 -1.50; O -1.69 -1.44 2.03; O 0.79 2.65 -1.45; O -0.86 2.62 1.88; Ga 2.42 2.29 -0.63", "imaginary_wavenumber_cm⁻¹": 1194}, "end": {"hydrogen_is": "a hydroxyl", "hydrogen": [{"nearest_O_Å": 0.985, "next_O_Å": 2.38, "between_those_O_Å": 2.72, "nearest_O's_metals": "In at 2.14 Å (5 O), In at 2.24 Å (6 O), In at 2.37 Å (6 O)", "Bader_charge_e": 0.52}], "trapped_electrons": {"of_the_highest_filled_level": "In with 4 O has 17% (and gains 0.61 e), In with 4 O has 12% (and gains 0.44 e)", "closest_of_those_metals": "In–In at 2.87 Å, against 3.68 in the perfect film"}}, "end_over_the_start_eV": {"r²SCAN": 0.11, "HSE06": 0.05, "DD-PBE0": 0.11, "HISS": 0.28, "HSE06, relaxed": 0.05}, "barrier_eV": {"r²SCAN": 0.87, "HSE06": 0.94, "DD-PBE0": 1.02, "HISS": 1.21, "HSE06, relaxed": 0.95}, "barrier's_range_across_methods": {"eV": 0.33, "percent_of_their_mean": 33}, "zero-point_change_eV": -0.08, "rates": {"100 °C": {"prefactor_THz": 150.0, "log10_of_the_rate_per_second": {"r²SCAN": 2.4, "HSE06": 1.4, "DD-PBE0": 0.4, "HISS": -2.1, "HSE06, relaxed": 1.4}, "range_in_decades": 4.5, "H's_rate_over_D's": 3.4}, "250 °C": {"prefactor_THz": 51.0, "log10_of_the_rate_per_second": {"r²SCAN": 5.3, "HSE06": 4.6, "DD-PBE0": 3.9, "HISS": 2.1, "HSE06, relaxed": 4.6}, "range_in_decades": 3.2, "H's_rate_over_D's": 2.1}, "400 °C": {"prefactor_THz": 34.0, "log10_of_the_rate_per_second": {"r²SCAN": 7.0, "HSE06": 6.5, "DD-PBE0": 5.9, "HISS": 4.5, "HSE06, relaxed": 6.4}, "range_in_decades": 2.5, "H's_rate_over_D's": 1.8}}}]}], "note_on_the_runs": "A run of rough relaxations has up to four, with the time of all and the steps of the longest.", "run_times": ["rough r²SCAN relaxations of a search, in our DFT code, 9 runs (168 atoms): 306 to 441 s each on 8 vCPUs (AMD EPYC).", "rough r²SCAN bands, with their saddles and descents, in our DFT code, 27 runs (168 atoms): 97 to 2,230 s each on 8 vCPUs (AMD EPYC).", "r²SCAN saddle search and single point, in our DFT code, 3 runs (168 atoms): 305 to 566 s each on 8 vCPUs (AMD EPYC).", "single points in HSE06, DD-PBE0, HISS, with the search for lower states, in our DFT code, 6 runs (168 atoms): 42 to 53 s each on one H200.", "HSE06 saddle search and single point, in our DFT code, 3 runs (168 atoms): 32 to 37 s each on one H200.", "r²SCAN relaxation and single point, in our DFT code, 3 runs (168 atoms): 300 to 360 s each on 8 vCPUs (AMD EPYC).", "HSE06 relaxation and single point, in our DFT code, 3 runs (168 atoms): 23 to 29 s each on one H200.", "the whole cell's rough r²SCAN force constants, by finite differences, in our DFT code, 4 runs (168 atoms): 183 to 208 s each on one H200."]}